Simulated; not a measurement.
{"property": "segregation of a dopant, solute or vacancy to a planar fault", "host": "TiSi2", "host_structure": "C54", "fault": "stacking fault on (0 0 1), with a shift of 1/4[1 1 0]", "guest": "Ge on a site of Ti", "series": ["Guests on sites of Ti at the stacking fault on (0 0 1), with a shift of 1/4[1 1 0] in C54 TiSi2"], "definition": "A segregation energy is that of the cell with the guest at a site, less that with it at the reference, 11.8 Å from the fault's middle. A negative one means that the fault binds the guest.", "method": "r²SCAN, with plane waves and PAW, in a fixed periodic cell of 108 sites, in which the faults lie 26 Å apart and the guest 8.2 Å from its images. The learned potential PET-MAD, which knows no charge, relaxed 15 starts, with the guest or its neighbours pushed off each site. r²SCAN relaxed every atom, from each ideal site, keeping each start's symmetry. The plane waves faded out smoothly about a cutoff of 360 eV, with Gaussian smearing of 0.2 eV, and energies are taken to zero width. It was relaxed on 3×3×1 k-points, and its energy is on 9×9×2. The DFT code's search for lower electronic states ran on each final structure, on the coarser mesh, and included magnetic ones. PBEsol and RPBE repeated the main sites as single points on r²SCAN's structures, at 330 and 330 eV. The structures were scaled by 0.996 for PBEsol and 1.011 for RPBE, which brings the pure host to that functional's own volume. There is no spin–orbit coupling, and no vibration or temperature. Neighbours are listed out to 3.07 Å, or to 1.22 times the nearest one's distance if that is more.", "known_errors": "These segregation energies haven't been checked against measurements. Wider or longer cells, or denser k-meshes, moved the energies of ten substitutional solutes in nonmagnetic elemental metals by 0.005 eV (5%) on average, and at most by 0.02. Larger cells weren't tried in compounds. A search with three times the starts and no symmetry changed one of 13 cases drawn at random, none of them an interstitial, by over 0.01 eV. That was Ni in TiN, by 0.06, which can leave its site in several directions. A metal's expansion is an estimate, corrected by the finer mesh's stress and a guessed stiffness, and can differ by 0.05 Å from its relaxed structure's.", "segregation_energy_on_the_site_nearest_the_fault's_middle_eV": {"r2SCAN": -0.295, "PBEsol": -0.271, "RPBE": -0.233}, "agreement": "The methods agree on the sign. They span 0.062, or 23% of their mean size.", "lowest_site_near_the_fault": {"height_ang": 3.2, "segregation_energy_eV": {"r2SCAN": -0.296, "PBEsol": -0.26, "RPBE": -0.244}}, "sites": [{"height_ang": 1.09, "segregation_energy_eV": {"r2SCAN": -0.295, "PBEsol": -0.271, "RPBE": -0.233}, "r2SCAN": {"without_the_guest": {"neighbours_ang": "2 Si at 2.551, 2 Si at 2.574, 2 Si at 2.710, 2 Si at 2.740, 2 Si at 2.804", "bader_charge_e": 1.25}, "neighbours_ang": "1 Si at 2.502, 1 Si at 2.596, 2 Si at 2.696, 1 Si at 2.718, 1 Si at 2.795, 1 Ti at 2.865, 1 Si at 2.905, 1 Si at 2.975, 1 Si at 2.999", "move_off_the_site_ang": 0.43, "bader_charge_e": -0.17, "segregation_on_the_coarser_mesh_eV": -0.356}}, {"height_ang": 3.2, "segregation_energy_eV": {"r2SCAN": -0.296, "PBEsol": -0.26, "RPBE": -0.244}, "r2SCAN": {"without_the_guest": {"neighbours_ang": "2 Si at 2.562, 2 Si at 2.569, 2 Si at 2.720, 2 Si at 2.759, 2 Si at 2.775", "bader_charge_e": 1.25}, "neighbours_ang": "1 Si at 2.460, 1 Si at 2.522, 1 Si at 2.777, 1 Si at 2.800, 1 Si at 2.814, 1 Si at 2.835, 1 Ti at 2.875, 1 Si at 2.921, 2 Si at 2.941, 1 Ti at 3.047, 1 Si at 3.060", "move_off_the_site_ang": 0.38, "bader_charge_e": -0.18, "segregation_on_the_coarser_mesh_eV": -0.353}}, {"height_ang": 5.37, "segregation_energy_eV": {"r2SCAN": -0.16}, "r2SCAN": {"without_the_guest": {"neighbours_ang": "2 Si at 2.537, 2 Si at 2.558, 2 Si at 2.727, 2 Si at 2.740, 2 Si at 2.786", "bader_charge_e": 1.25}, "neighbours_ang": "1 Si at 2.497, 1 Si at 2.535, 1 Si at 2.780, 1 Si at 2.787, 2 Si at 2.837, 1 Si at 2.844, 1 Si at 2.874, 1 Si at 2.915, 1 Si at 2.959, 1 Ti at 3.008, 1 Ti at 3.045", "move_off_the_site_ang": 0.28, "bader_charge_e": -0.13, "segregation_on_the_coarser_mesh_eV": -0.206}}, {"height_ang": 9.62, "segregation_energy_eV": {"r2SCAN": -0.012}, "r2SCAN": {"without_the_guest": {"neighbours_ang": "4 Si at 2.545, 4 Si at 2.739, 2 Si at 2.775", "bader_charge_e": 1.25}, "neighbours_ang": "2 Si at 2.523, 2 Si at 2.755, 2 Si at 2.848, 1 Si at 2.858, 1 Si at 2.866, 1 Si at 2.901, 1 Si at 2.913, 1 Ti at 3.037, 1 Ti at 3.048", "move_off_the_site_ang": 0.2, "bader_charge_e": -0.1, "segregation_on_the_coarser_mesh_eV": -0.024}}, {"height_ang": 11.75, "role": "the reference", "stands_at_eV": 0.0, "r2SCAN": {"without_the_guest": {"neighbours_ang": "4 Si at 2.546, 4 Si at 2.738, 2 Si at 2.777", "bader_charge_e": 1.25}, "neighbours_ang": "1 Si at 2.521, 1 Si at 2.527, 1 Si at 2.752, 1 Si at 2.757, 3 Si at 2.850, 1 Si at 2.869, 1 Si at 2.898, 1 Si at 2.914, 1 Ti at 3.035, 1 Ti at 3.044", "move_off_the_site_ang": 0.2, "bader_charge_e": -0.09}}], "relaxation_volume_at_the_reference_from_the_cell's_pressure_r2SCAN_ang3": 6.2, "clean_fault_r2SCAN": {"energy_mJ_per_m2": 186, "expansion_along_the_normal_ang": 0.08, "volume_for_each_site_ang3": 14.01}, "perfect_crystal_r2SCAN": {"space_group": "Fddd (70)", "unstrained_cell_to_which_the_indices_refer": {"a_ang": 8.228, "b_ang": 4.778, "c_ang": 8.523, "alpha": 90.0, "beta": 90.0, "gamma": 90.0}, "bulk_modulus_at_fixed_shape_and_sites_GPa": 151}, "structures_r2SCAN": {"about": "The atoms are those nearest the guest, in Å from it, with z along the fault's normal.", "cell_ang": [[7.115, 4.132, 0.0], [-7.157, 4.132, 0.0], [-1.179, -2.066, 25.653]], "at_a_height_of_1.09_ang": ["Ge 0.000 0.000 0.000", "Si 1.283 0.538 -2.080", "Si -1.140 -1.134 -2.038", "Si 0.004 2.687 0.212", "Si -2.449 1.115 0.183", "Si -1.184 0.230 2.436", "Si 2.563 1.089 0.246", "Ti -1.135 1.754 -1.961", "Si 1.183 -1.078 2.425", "Si -2.404 -1.730 0.273", "Si 2.431 -1.739 0.239", "Ti 1.181 1.660 2.342", "Si 0.103 -3.149 0.261", "Ti 1.244 -2.369 -1.956", "Ti -1.178 -2.459 2.419", "Si 1.249 3.105 -1.944", "Si -1.141 3.050 2.388", "Si -3.558 0.422 -1.953", "Si 3.633 -1.046 -1.938", "Si 3.510 0.301 2.393", "Si 0.058 1.072 -4.130", "Si -3.500 -1.066 2.390", "Si 0.043 -1.694 -4.126", "Ti 3.626 1.761 -1.946", "Ti -3.550 1.683 2.374"], "at_the_reference": ["Ge 0.000 0.000 0.000", "Si 1.304 -0.676 -2.048", "Si -1.325 0.671 -2.045", "Si 0.010 1.350 2.398", "Si -0.054 -1.356 2.400", "Si 0.023 -2.843 0.189", "Si -0.053 2.842 0.188", "Si 2.444 -1.451 0.247", "Si -2.467 1.443 0.249", "Si 2.498 1.453 0.214", "Si -2.518 -1.451 0.216", "Ti 1.158 2.037 -1.929", "Ti -1.180 -2.036 -1.930", "Ti 2.350 0.004 2.359", "Ti -2.388 -0.006 2.363", "Si 3.506 0.668 -1.935", "Si -3.530 -0.669 -1.933", "Si -1.198 3.463 -1.951", "Si -2.321 -2.712 2.349", "Si 1.127 0.677 -4.103", "Si -1.155 -0.674 -4.104", "Si 2.401 -2.751 2.368", "Ti -3.588 2.066 -1.926"]}, "run_times": ["r²SCAN relaxation of the perfect crystal, in the DFT code (6 atoms): 77 s on 8 vCPUs (AMD EPYC).", "a search of a boundary's structures on the learned potential PET-MAD (36 atoms): 45 s on 16 vCPUs (AMD EPYC).", "r²SCAN relaxation of a fault, with single points of it and of the perfect crystal, in the DFT code (36 atoms): 435 s on 16 vCPUs (AMD EPYC).", "a search of a guest's sites and forms on the learned potential PET-MAD (108 atoms): 33 s on 16 vCPUs (AMD EPYC).", "r²SCAN runs of the wide cell without a guest, in the DFT code, 2 runs (108 atoms): 112 to 273 s each on 16 vCPUs (AMD EPYC).", "r²SCAN relaxation and single point of a guest at one site, in the DFT code, 5 runs (108 atoms): 773 to 1,376 s each on 16 vCPUs (AMD EPYC, Intel Xeon, Intel Xeon 6975P-C, Intel Xeon Platinum 8488C).", "PBEsol search for the perfect crystal's volume, in the DFT code (6 atoms): 32 s on 8 vCPUs (AMD EPYC).", "PBEsol single points on r²SCAN's structures, in the DFT code, 3 runs (108 atoms): 269 to 281 s each on 16 vCPUs (AMD EPYC).", "RPBE search for the perfect crystal's volume, in the DFT code (6 atoms): 28 s on 8 vCPUs (AMD EPYC).", "RPBE single points on r²SCAN's structures, in the DFT code, 3 runs (108 atoms): 290 to 635 s each on 16 vCPUs (AMD EPYC, Intel Xeon 6975P-C)."]}